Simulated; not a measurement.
{"formula": "Ba6Sc2Ga4O15", "space_group": "P2/c", "property": "band gap", "method": {"name": "HSE06, without phonons or spin–orbit coupling, but for the values that name the coupling", "program": "dft", "known_error": "In our tests on crystals other than halides to which it gave 4 to 6 eV, HSE06 missed 14 measured band gaps by 0.4 eV on average, nearly always too narrow, and 28 edges of absorption by as much, either way."}, "structure": {"cell": {"a": 7.843, "b": 5.844, "c": 18.192, "beta": 91.69}, "sites": [["Ba", "2e", 0, 0.2277, 0.25], ["Ba", "2f", 0.5, 0.1877, 0.25], ["Ba", "4g", 0.0237, 0.2483, 0.5883], ["Ba", "4g", 0.4985, 0.2531, 0.9221], ["Sc", "4g", 0.2499, 0.2489, 0.4114], ["Ga", "4g", 0.2311, 0.2635, 0.7699], ["Ga", "4g", 0.2465, 0.2471, 0.0563], ["O", "2e", 0, 0.703, 0.25], ["O", "4g", 0.045, 0.264, 0.106], ["O", "4g", 0.2332, 0.013, 0.4968], ["O", "4g", 0.235, 0.4955, 0.9903], ["O", "4g", 0.2454, 0.0241, 0.8374], ["O", "4g", 0.2747, 0.4699, 0.3199], ["O", "4g", 0.3178, 0.1661, 0.6851], ["O", "4g", 0.4736, 0.2515, 0.088]], "relaxed_in": "r²SCAN", "starting_structure": "a guess, made by putting other elements into another crystal's structure, and relaxing or resizing it with learned potentials"}, "values": {"band_gap_eV": 5.14, "gap_type": "direct", "valence_top_at": "Γ", "conduction_bottom_at": "Γ", "least_direct_gap_eV": 5.14, "band_gap_with_spin_orbit_eV": 5.13}, "ground_state": {"method": "r²SCAN", "program": "dft", "energy_above_hull_meV_per_atom": 3, "band_gap_eV": 4.14, "magnetic_order": "none"}, "notes_on_the_results": {"notes": ["The gap with spin–orbit coupling is HSE06's, less the 0.01 eV that the coupling takes from the gap in r²SCAN on this structure."]}, "run_times": {"this_property": ["HSE06 single point with band energies (54 atoms, 8 k-points, bands at 4 k-points): 58 s on 32 vCPUs (Intel Xeon).", "r²SCAN+SOC single point with band energies (54 atoms, 12 k-points, with a search for the band edges over many further k-points): 2.4 min on 16 vCPUs (Intel Xeon).", "Together these used 69 vCPU-minutes.", "Of these, the runs added for a study of the band edges with spin–orbit coupling (methods run: r²SCAN+SOC) used 38 vCPU-minutes.", "A calculation may also rest on runs that weren't added for it."]}}